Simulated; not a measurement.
{"property": "nucleation of a metal on a surface: a small cluster, flat against heaped", "metal": "Sn", "atoms": 6, "substrate": "Si(111), with one CH₃ on each top Si atom", "series": ["Sn clusters on Si(111), with one CH₃ on each top Si atom, by the number of atoms", "Clusters of 6 atoms on Si(111), with one CH₃ on each top Si atom, by the metal", "Clusters of 6 Sn atoms, by the substrate"], "slab": "The slab was cut from the bulk crystal, with 3 bilayers and an H-capped back. The lowest bilayer and its H are held. Its cell has 99 atoms. A cluster on top may be only metastable, and bindings can't be compared between metals here.", "method": "Plane-wave PAW DFT, with a dipole correction, a 2×2 k-mesh and 0.03 eV of Gaussian smearing, from which the energies are extrapolated to none. r²SCAN+rVV10 (cutoff 510 eV) chose the structures. PBEsol (510 eV) and rev-vdW-DF2 (510 eV) relaxed those again wherever they give a value, with no wider search. All are on r²SCAN+rVV10's lattice. HSE06+D3(BJ) (510 eV) gives single points on r²SCAN+rVV10's structures. In the DFT code each final energy had a search for lower electronic states with collinear spins, which doesn't try every magnetic order. There is no spin–orbit, zero-point or thermal term, and no vibrations were calculated. The free atom is in each method's lowest state, which needn't be the real atom's.", "search": "The learned potentials PET-MAD-S v1.6.0 and PET-OMat-S v1.0.0 (with D3) and a third one relaxed 490 random, grown and altered starts, and any that split or came within 4.3 Å of its periodic image was dropped. r²SCAN+rVV10 at 450 eV on a 1×1 k-mesh shifted off Γ began to relax 18 of their low structures, and went on with 6, of which 4 had the full settings. A potential also chose some of the relaxations' steps, but every structure here ends on DFT's own forces (at most 0.06 eV/Å, or 0.08 in the other relaxed methods).", "definitions": "A cluster is heaped if an atom sits on top of others, or stands over 1.2 Å above one and clearly further from the slab, so an upright one counts. Any other is called flat, and can be tilted, puckered or even three-dimensional. Either may be a saddle. One under which a bond of the slab has parted counts apart, as reacted. Reactions, alloying and defects weren't searched for. But for their difference, the energies are of the lower of flat and heaped, and a positive binding is a gain.", "known_errors": "This method missed our own marks against measurements. In r²SCAN+rVV10, dimers' binding on metals had a median error of 47% (0.09 eV; always guessing the measured median gives 34%), too strong in 6 of 14, with the right sign in 10 of 11 changes over 0.1 eV. Lone atoms' binding, nearly all on metals, had a median error of 26% (0.53 eV; always guessing the measured median gives 15%), too strong in 21 of 26, with the right sign in 48 of 62 changes over 0.1 eV. Whether the flat cluster of six is the lower gave the observed wetting in 50 of 59 pairs, and wrongly said 'wets' in 9 and 'does not wet' in 0, while guessing that metals alone are wetted gets 50. No nitride, silica or passivated face was among these. A search of twice the effort from another seed, on 25 random pairs of this sort, ended over 0.1 eV lower for 8 of 129 structures and as much higher for 1 (by at most 1.2 eV, or 11% of that one's binding against free atoms). It found 6 forms that the first hadn't, and missed 3. With a denser mesh (and a metal one layer thicker) or a wider sheet, the binding per atom of 12 clusters of four against free atoms moved by at most 0.09 eV (2%). Heaped less flat moved by at most 0.11 eV (10% of its mean size), but for one case whose new search missed the lowest heap, by 2.0 eV.", "doubts": ["Some of these results are doubtful; see the notes after them."], "energies_eV": {"heaped less flat, for the whole cluster (positive if flat is lower)": {"r²SCAN+rVV10": -1.44, "PBEsol": -1.58, "rev-vdW-DF2": -1.32, "HSE06+D3(BJ)": -1.33}, "binding per atom, against lone adatoms": {"r²SCAN+rVV10": 2.34, "PBEsol": 2.57, "rev-vdW-DF2": 2.35, "HSE06+D3(BJ)": 2.27}, "binding of the last atom, against a lone adatom": {"r²SCAN+rVV10": 3.26, "PBEsol": 3.51, "rev-vdW-DF2": 3.19}, "binding per atom, against free atoms": {"r²SCAN+rVV10": 2.76, "PBEsol": 2.93, "rev-vdW-DF2": 2.73, "HSE06+D3(BJ)": 2.75}, "binding against two clusters, of 4 and 2 atoms": {"r²SCAN+rVV10": 4.02, "PBEsol": 4.4, "rev-vdW-DF2": 3.77, "HSE06+D3(BJ)": 3.83}, "binding against two clusters, of 3 and 3 atoms": {"r²SCAN+rVV10": 4.54, "PBEsol": 5.02, "rev-vdW-DF2": 4.39}}, "agreement_on_the_sign": {"heaped less flat, for the whole cluster (positive if flat is lower)": "all 4 methods agree", "binding per atom, against lone adatoms": "all 4 methods agree"}, "structures_in_r²SCAN+rVV10": {"surface_cell_ang": [[11.53, 0.0], [-5.77, 9.99]], "flat": {"shape": "planar", "raised_atoms": 0, "distances_between_neighbours_ang": [2.72, 2.72, 2.87, 2.87, 2.92, 2.94, 2.94, 3.02, 3.02], "each_atom's_nearest_in_the_slab_ang": ["H 3.48", "H 3.16, H 3.35, H 3.59", "H 3.65", "H 3.63", "H 3.29", "H 3.43"], "heights_over_the_clean_slab's_highest_atom_but_H_ang": [3.86, 3.4, 3.97, 3.85, 3.56, 3.78], "largest_move_of_a_slab_atom_but_H_ang": 0.02, "bader_charge_e": 0.08, "atoms'_Hirshfeld_moments_muB": [0.0, 0.0, 0.0, 0.0, 0.0, 0.0], "moment_of_the_cell_muB": 0.0, "highest_filled_and_lowest_empty_level_on_the_mesh_from_the_vacuum_eV": [-4.24, -3.54], "binding_within_the_cluster_lifted_off_and_frozen_eV": 14.34, "binding_of_that_frozen_cluster_to_the_slab_eV": 0.75, "distance_to_its_periodic_image_ang": 4.6, "atoms_from_its_middle_ang": ["Sn -0.56 1.36 0.12", "Sn -2.38 -0.91 -0.34", "Sn 0.55 -1.35 0.23", "Sn -1.15 -3.46 0.11", "Sn 2.41 0.90 -0.18", "Sn 1.15 3.47 0.05"], "nearest_slab_atoms_ang": ["H -2.66 -1.77 -3.37", "H 1.67 0.52 -3.36", "H 3.10 1.56 -3.36", "H -2.16 0.52 -3.35", "H 1.39 3.13 -3.35", "H 3.29 -0.20 -3.35", "H -0.73 1.55 -3.35", "C 2.69 0.62 -3.75", "H -0.55 -0.21 -3.35", "H -0.23 -2.82 -3.33", "H 1.18 -1.76 -3.35"]}, "heaped": {"shape": "three-dimensional", "raised_atoms": 3, "distances_between_neighbours_ang": [2.87, 2.88, 2.88, 2.88, 2.9, 2.9, 2.9, 2.91, 3.23, 3.3, 3.33, 3.38, 3.4], "each_atom's_nearest_in_the_slab_ang": ["H 5.39", "H 3.36", "H 5.66", "H 3.28", "H 3.40", "H 5.42"], "heights_over_the_clean_slab's_highest_atom_but_H_ang": [5.76, 3.44, 5.95, 3.55, 3.54, 5.77], "largest_move_of_a_slab_atom_but_H_ang": 0.02, "bader_charge_e": 0.05, "atoms'_Hirshfeld_moments_muB": [0.0, 0.0, 0.0, 0.0, 0.0, 0.0], "moment_of_the_cell_muB": 0.0, "highest_filled_and_lowest_empty_level_on_the_mesh_from_the_vacuum_eV": [-4.07, -3.43], "binding_within_the_cluster_lifted_off_and_frozen_eV": 16.06, "binding_of_that_frozen_cluster_to_the_slab_eV": 0.47, "distance_to_its_periodic_image_ang": 8.1, "atoms_from_its_middle_ang": ["Sn -0.21 -2.08 1.09", "Sn -1.01 -0.57 -1.23", "Sn 0.95 0.55 1.28", "Sn 1.88 -0.79 -1.12", "Sn 0.29 2.02 -1.13", "Sn -1.90 0.87 1.10"], "nearest_slab_atoms_ang": ["H 1.07 -0.86 -4.30", "H -0.61 0.73 -4.30", "H -0.85 2.47 -4.30", "H -0.33 -1.92 -4.30", "H 1.58 1.39 -4.28", "H -2.76 -0.85 -4.28", "H 1.29 -2.61 -4.29", "H 3.51 -1.92 -4.27", "H 3.21 0.71 -4.27"]}}, "states_in_HSE06+D3(BJ)": {"flat": {"moment_of_the_cell_muB": 0.0, "highest_filled_and_lowest_empty_level_on_the_mesh_from_the_vacuum_eV": [-4.49, -3.33]}, "heaped": {"moment_of_the_cell_muB": 0.0, "highest_filled_and_lowest_empty_level_on_the_mesh_from_the_vacuum_eV": [-4.35, -3.21]}, "clean slab": {"band_edges_from_the_vacuum_on_a_3x3_mesh_through_Gamma_eV": [-4.23, -2.56]}, "D3's_part_of_heaped_less_flat_which_can_jump_with_coordination_eV": 0.35}, "lone_adatom": {"binding_against_the_free_atom_eV": {"r²SCAN+rVV10": 0.42, "PBEsol": 0.36, "rev-vdW-DF2": 0.38, "HSE06+D3(BJ)": 0.48}, "in_r²SCAN+rVV10": {"each_atom's_nearest_in_the_slab_ang": ["H 2.73, H 2.73, H 2.73, C 2.87"], "heights_over_the_clean_slab's_highest_atom_but_H_ang": [2.82], "largest_move_of_a_slab_atom_but_H_ang": 0.07, "bader_charge_e": 0.0, "atoms'_Hirshfeld_moments_muB": [1.8], "moment_of_the_cell_muB": 2.0, "highest_filled_and_lowest_empty_level_on_the_mesh_from_the_vacuum_eV": [-4.21, -3.13]}}, "free_atom's_unpaired_electrons": {"r²SCAN+rVV10": 2.0, "PBEsol": 2.0, "rev-vdW-DF2": 2.0, "HSE06+D3(BJ)": 2.0}, "clean_slab_in_r²SCAN+rVV10": {"band_edges_from_the_vacuum_on_a_3x3_mesh_through_Gamma_eV": [-3.96, -2.72]}, "other_runs": "Those of the lone adatom, the clean slab and the other references are in this pair's record of two atoms, and each smaller cluster's in its own.", "notes_on_the_results": {"doubts": ["The lone adatom is only metastable. A separate search found one that stretches or opens a bond of the surface, and is more strongly bound by 0.45 eV in PBEsol (56% of its binding), 0.31 eV in rev-vdW-DF2 (45% of its binding) and 0.23 eV in r²SCAN+rVV10 (35% of its binding).", "The program questioned the state or energy of the free atom in PBEsol (fractionally_occupied_shell) and the free atom in rev-vdW-DF2 (fractionally_occupied_shell)."]}, "run_times": ["relaxations with a learned potential, and not DFT, 5 runs (105 atoms): 1 to 20 s each on one shared H100.", "search for a cluster's structures on the learned potential PET-MAD-S v1.6.0 (105 atoms): 1,147 s on 8 vCPUs (AMD EPYC).", "search for a cluster's structures on the learned potential PET-OMat-S v1.0.0 (105 atoms): 856 s on 8 vCPUs (AMD EPYC).", "r²SCAN+rVV10 points of a first look at a cluster, in the DFT code, 10 runs (105 atoms): 75 to 207 s each on 8 vCPUs (AMD EPYC, AMD EPYC 9755, Intel Xeon).", "r²SCAN+rVV10 points of a first look at a cluster (first steps chosen on PET-MAD-S v1.6.0, corrected to them), in the DFT code, 5 runs (105 atoms): 92 to 172 s each on 8 vCPUs (AMD EPYC 9755, Intel Xeon).", "r²SCAN+rVV10 points of a first look at a cluster (first steps chosen on PET-OMat-S v1.0.0, corrected to them), in the DFT code, 3 runs (105 atoms): 91 to 107 s each on 8 vCPUs (AMD EPYC 9755).", "r²SCAN+rVV10 points that relax a cluster, in the DFT code, 3 runs (105 atoms): 24 to 211 s each on 8 vCPUs (AMD EPYC, Intel Xeon).", "r²SCAN+rVV10 points that relax a cluster (first steps chosen on PET-MAD-S v1.6.0, corrected to them), in the DFT code, 2 runs (105 atoms): 132 to 195 s each on 8 vCPUs (AMD EPYC, Intel Xeon).", "r²SCAN+rVV10 points that relax a cluster, with the search for lower states, in the DFT code, 4 runs (105 atoms): 208 to 589 s each on 16 vCPUs (AMD EPYC, Intel Xeon).", "PBEsol points that relax a cluster, with the search for lower states, in the DFT code, 2 runs (105 atoms): 74 to 129 s each on 16 vCPUs (AMD EPYC, Intel Xeon).", "rev-vdW-DF2 points that relax a cluster, with the search for lower states, in the DFT code, 2 runs (105 atoms): 309 to 421 s each on 16 vCPUs (Intel Xeon).", "HSE06+D3(BJ) single point of a cluster on its slab, with the search for lower states, in the DFT code, 2 runs (105 atoms): 471 to 474 s each on 32 vCPUs (AMD EPYC, Intel Xeon).", "r²SCAN+rVV10 single points of a cluster lifted off its slab, with the search for lower states, in the DFT code, 2 runs (6 atoms): 76 to 212 s each on 8 vCPUs (AMD EPYC, Intel Xeon)."]}